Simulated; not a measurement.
{"series": "Pairs of N on a site of O with a defect on a site of Mg in rock-salt MgO, at the charge +3", "what_changes": "the partner", "about": "These values are gathered from the members' own records, and the series may have further members that aren't given here. A pair of members is compared in the methods that have both. The methods disagree on it if two put it in opposite orders, each by more than any stated margin, and it's otherwise too close to tell if one is within that margin. Signs are counted likewise. A percentage is null where the mean size is within the margin. Agreement between methods doesn't show that they're right.", "quantities": [{"quantity": "the relaxation volume with the Fermi level tied to the conduction band's edge, in Å³", "methods_and_checks": ["Plane-wave PAW DFT, from supercells' stresses, with each method on its own lattice. Against measurements, and as a share of their mean size, HSE06 missed the volumes of 12 dopants in Si, Ge, GaAs and diamond by 20% on average, the pressure shifts of 16 levels in Si, Ge, GaAs and InP by 19%, and the traceless dipoles of 6 defects in Si and diamond by 26%, with every clear sign right. Most of those levels' shifts are largely the band's own. No other host was checked, and so no oxide or nitride."], "members": [{"member": "Li on a site of Mg", "note": "This volume probably depends on the supercell.", "HSE06": 46.5, "DD-r²SCAN": 45.6, "r²SCAN": 45.0}, {"member": "Na on a site of Mg", "HSE06": 56.6, "DD-r²SCAN": 55.3, "r²SCAN": 54.6}], "agreement": {"margin": 0.7, "all methods": {"on_each_member's_sign": {"agree": 2, "disagree": 0}, "on_each_pair's_order": {"agree": 1, "disagree": 0}}, "DD-r²SCAN against HSE06": {"on_each_member's_sign": {"agree": 2, "disagree": 0}, "on_each_pair's_order": {"agree": 1, "disagree": 0}, "mean_difference": -1.1, "mean_absolute_difference_as_percent_of_the_mean_size": 2.1, "mean_absolute_difference_in_changes_between_members_as_percent_of_their_mean_size": 4.0}, "r²SCAN against HSE06": {"on_each_member's_sign": {"agree": 2, "disagree": 0}, "on_each_pair's_order": {"agree": 1, "disagree": 0}, "mean_difference": -1.75, "mean_absolute_difference_as_percent_of_the_mean_size": 3.4, "mean_absolute_difference_in_changes_between_members_as_percent_of_their_mean_size": 5.0}}}]}